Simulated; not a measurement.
{"property": "how strain changes a point defect's energies", "host": "zinc-blende GaAs", "formula": "GaAs", "defect": "Si on a site of As paired with Te on a site of As", "symbol": "Si_As–Te_As", "method": "Plane-wave PAW DFT, in a supercell of 256 sites with one k-point away from Γ, Gaussian smearing of 0.01 eV and no symmetry, at 0 K and without vibrations, dispersion or spin–orbit coupling. Each charge starts from its own lowest site, structure and spin, which a search of many sites, rebonded shapes and random moves had found in r²SCAN and HSE06, without strain and with an older build. HSE06 relaxed the atoms to 0.005 eV/Å without strain, and to 0.01 at each strain of the series. DD-r²SCAN and r²SCAN each moved the atoms again, without strain. Each method has its own lattice and elastic constants, and its cutoff's middle is 390 eV in HSE06, 450 eV in DD-r²SCAN and 450 eV in r²SCAN. DD-r²SCAN is a dielectric-dependent global hybrid on r²SCAN, whose 8.6% of exact exchange is the inverse of r²SCAN's optical permittivity. G₀W₀ gives only the slope of the host's gap, on r²SCAN's orbitals and lattice and among 6×6×6 k-points, and warned that its gap or screening isn't converged. Each relaxed cell was searched for lower electronic states. A strained one starts from the unstrained structure and magnetic order, so another form may come lower under strain. Dipoles come from the stress less the perfect supercell's, averaged over the defect's own symmetry.", "known_error": "Against measurements, and as a share of their mean size, HSE06 missed the volumes of 12 dopants in Si, Ge, GaAs and diamond by 20% on average, the pressure shifts of 16 levels in Si, Ge, GaAs and InP by 19%, and the traceless dipoles of 6 defects in Si and diamond by 26%, with every clear sign right. Most of those levels' shifts are largely the band's own. No other host was checked, and so no oxide or nitride.", "definitions": "Strain and stress are positive in tension. The conventional cell's a lies along x and its b in the plane of x and y, and tensors are listed as xx, yy, zz, yz, xz and xy. The elastic dipole is minus the formation energy's slope in the strain, with the atoms' chemical potentials fixed. The relaxation volume is that energy's slope in the pressure, where 1 Å³ is 6.24 meV/GPa. It's the crystal's change of volume at a fixed number of sites. An atom's listed neighbours are only its nearest, and may leave out bonds that are over about a tenth longer. Under biaxial strain the crystal is a film on the named plane with a free face, and under uniaxial stress a bar along the named direction with free sides, both by linear elasticity. Slopes are for the printed orientation under each equivalent plane or direction. The series takes at each sign the one that lowers the energy most, as if the defect could turn.", "notes": [], "host_crystal": {"space_group": "F-43m", "a_b_c_Å": {"HSE06": [5.684, 5.684, 5.684], "DD-r²SCAN": [5.658, 5.658, 5.658], "r²SCAN": [5.668, 5.668, 5.668]}, "volume_per_atom_Å3": {"HSE06": 22.95, "DD-r²SCAN": 22.64, "r²SCAN": 22.76}, "bulk_modulus_GPa": {"HSE06": 72, "DD-r²SCAN": 75, "r²SCAN": 72}, "elastic_constants_in_HSE06_GPa": {"C11": 117, "C12": 50, "C44": 60}, "band_gap_eV": {"HSE06": 1.28, "DD-r²SCAN": 1.4, "r²SCAN": 0.96}, "gap_under_pressure_meV_per_GPa": {"HSE06": 117.0, "DD-r²SCAN": 113.9, "r²SCAN": 110.7, "G₀W₀": 123.9}}, "states": [{"charge": 0, "net_spin_μB": 0, "structure_in_HSE06": {"point_group_within_0.04_Å": "m", "in_words": "One Te has 4 Ga at 2.67 to 2.72 Å, and lies on a site of As, which in the perfect crystal has 4 neighbours at a mean 2.46 Å. One Si has 4 Ga at 2.37 to 2.38 Å, and lies on a site of As, which in the perfect crystal has 4 neighbours at a mean 2.46 Å.", "nearest_atoms_Å": ["Te -1.44 -1.44 0.01", "Si 1.44 1.44 -0.01", "Ga 0.16 0.16 1.52", "Ga 2.80 2.80 1.38", "Ga 2.80 0.03 -1.36", "Ga 0.03 2.80 -1.36", "Ga -2.98 -2.98 1.54", "Ga 0.11 -2.97 -1.55", "Ga -2.97 0.11 -1.55"]}, "Bader_charges_and_volumes_in_HSE06": "Te -0.61 e and 37.0 Å³; Si -0.26 e and 23.9 Å³; the perfect host's As -0.82 e and 29.4 Å³; the perfect host's Ga +0.82 e and 16.5 Å³", "elastic_dipole_eV": {"HSE06": [5.3, 5.3, 5.4, 0.0, 0.0, 0.0], "DD-r²SCAN": [5.5, 5.5, 5.6, 0.0, 0.0, 0.0], "r²SCAN": [5.4, 5.4, 5.4, 0.0, 0.0, 0.0]}, "relaxation_volume_Å3": {"HSE06": 11.8, "DD-r²SCAN": 11.9, "r²SCAN": 11.9}, "slopes_of_the_formation_energy": {"meV_per_%_of_biaxial_strain": {"(0 0 1)": {"HSE06": -60, "DD-r²SCAN": -63, "r²SCAN": -61}, "(0 1 0), (1 0 0)": {"HSE06": -62, "DD-r²SCAN": -64, "r²SCAN": -62}}, "meV_per_%_of_strain_under_uniaxial_stress": {"[1 1 0], [1 -1 0], [1 0 -1], [0 1 1], [0 1 -1], [1 0 1]": {"HSE06": -30, "DD-r²SCAN": -31, "r²SCAN": -30}}}}], "agreement_of_the_methods": "Each of the defect's volumes and slopes has 3 methods. Of the 4 that aren't close to zero, they agree on every sign, and their range is a median 4% of the largest size.", "series_in_HSE06": {"hydrostatic_pressure": {"volume_change_%": [-1.5, 0.0, 1.5], "pressure_GPa": [1.12, 0.0, -1.04], "band_gap_eV": [1.413, 1.285, 1.158], "charge_0": {"change_in_formation_energy_meV": [81, 0, -79], "mean_distance_from_Te_to_its_4_nearest_Ga_Å": [2.675, 2.689, 2.703], "mean_distance_from_Si_to_its_4_nearest_Ga_Å": [2.368, 2.379, 2.39]}}, "biaxial_strain_on_(0 0 1)_unless_another_is_named": {"strain_%": [-2.0, -1.0, 0.0, 1.0, 2.0], "stress_GPa": [-2.67, -1.29, 0.0, 1.2, 2.32], "volume_change_per_unit_strain": 1.15, "band_gap_eV": [1.392, 1.342, 1.285, 1.114, 0.947], "charge_0": {"plane": ["(0 0 1)", "(0 0 1)", null, "(0 1 0)", "(0 1 0)"], "change_in_formation_energy_meV": [120, 60, 0, -62, -124], "mean_distance_from_Te_to_its_4_nearest_Ga_Å": [2.668, 2.679, 2.689, 2.7, 2.712], "mean_distance_from_Si_to_its_4_nearest_Ga_Å": [2.363, 2.371, 2.379, 2.388, 2.397]}}, "uniaxial_stress_along_[1 1 0]_unless_another_is_named": {"strain_%": [-1.0, 0.0, 1.0], "stress_GPa": [-1.25, 0.0, 1.19], "volume_change_per_unit_strain": 0.56, "band_gap_eV": [1.27, 1.285, 1.2], "charge_0": {"direction": ["[1 -1 0]", null, "[1 0 -1]"], "change_in_formation_energy_meV": [29, 0, -31], "mean_distance_from_Te_to_its_4_nearest_Ga_Å": [2.684, 2.689, 2.695], "mean_distance_from_Si_to_its_4_nearest_Ga_Å": [2.375, 2.379, 2.383]}}}, "run_times": ["HSE06 relaxation and search for lower states of the perfect supercell, in the DFT code (256 atoms): 90 s on one H200.", "HSE06 relaxation and search for lower states, in the DFT code (256 atoms): 123 s on one H100.", "HSE06 relaxations and searches for lower states under strain of the perfect supercell, in the DFT code, 5 runs (256 atoms): 169 to 315 s each on one H200.", "HSE06 relaxations and searches for lower states under strain, in the DFT code (256 atoms): 769 s on one H100.", "DD-r²SCAN relaxation and search for lower states of the perfect supercell, in the DFT code (256 atoms): 122 s on one H200.", "DD-r²SCAN relaxation and search for lower states, in the DFT code (256 atoms): 139 s on one H100.", "r²SCAN relaxation and search for lower states of the perfect supercell, in the DFT code (256 atoms): 281 s on 32 vCPUs (AMD EPYC).", "r²SCAN relaxation and search for lower states, in the DFT code (256 atoms): 1,055 s on 32 vCPUs (Intel Xeon Platinum 8259CL)."]}